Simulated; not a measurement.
{"material": "Cmcm NiB(010) on F-43m CdS(100)", "family": "metals on semiconductors and insulators", "design": {"substrate": "CdS F-43m", "film": "NiB", "fit": 1}, "method": "One abrupt interface between two stoichiometric slabs in vacuum, at 0 K, with the film strained to the substrate. Indices are on the axes of each space group's standard setting. Each crystal was relaxed beforehand in r²SCAN+rVV10 in VASP. The learned potential PET-MAD ranked its faces and endings, and with D3 chose the arrangement, and but for magnetic metals and some other magnets set the film's thinning and inner displacements and each slab's far face, which DFT holds as they are. r²SCAN+rVV10 in our DFT code (PAW, 480 eV, dipole correction) relaxed up to 6 Å on each side of the interface, and the same atoms of each slab alone, for up to three pairs of endings. The values are those of the pair with the highest work of separation less the cost of its two cuts, which is the potential's less what the bare slabs gain in DFT. Band edges are those of the unstrained bulk crystals in HSE06, plus any spin–orbit shift from r²SCAN in VASP, lined up by the atoms' potentials in each slab's middle, and followed to the interface along any field there.", "check_against_measurements": {"summary": "The barriers were compared with published measurements on 249 pairs, whatever face was measured and with a pair's two barriers related by its measured gap, and were 0.45 eV off for electrons and 0.53 for holes (root mean square), with the largest misses on wide gaps. Their differences between two substrates under one metal beat predicting none, though for electrons only narrowly without the gaps of over 5 eV, but those between two metals on one substrate didn't: they were 0.44 eV off against 0.38, though 70% of those measured at 0.2 eV or more had the right sign. The works were compared with those of 62 pairs, mostly from liquid drops on ceramics or glass and then raised by 28% (the median by which the solid metals' calculated surface energies exceed their liquids' measured surface tensions), and were 0.76 J/m² too high on average, most of all on nitrides, SiC and diamond, and their differences were worse than predicting none (1.04 against 0.54 J/m²). The dipole is unchecked. Where two metals' barriers were calculated to differ by 0.65 eV or more, the measured difference was typically a third of that, so a ranking of metals is the calculation's, and may not hold in real contacts. The 25 electron barriers that were calculated at 0.6 eV or less, with 1.5 eV or more for holes, were 0.5 eV too low on average. About a fifth of the library was added after this comparison: most of its magnets, ordered alloys and semimetals, every crystal of over 24 atoms, and those with Pr, Nd or a noble gas. Eleven electron barriers with those metals, seven of them Cr's, were then 0.77 eV off, or 0.43 without Cr on BN, which was 2.2 eV too low. Three more were stopped unfinished.", "properties": {"electron barrier": {"bar": "missed, with an error in a change of substrate of 0.63 eV, against a bar of 0.40 and 1.31 for predicting no change", "least_change_taken_as_resolved": "0.65 eV"}, "hole barrier": {"bar": "missed, with an error in a change of substrate of 0.80 eV, against a bar of 0.40 and 1.71 for predicting no change", "least_change_taken_as_resolved": "0.8 eV"}}, "failed": {"a barrier's change between two metals on one substrate": "an error of 0.44 eV, against a bar of 0.40 and 0.38 for predicting no change", "work of separation": "an error in a change of 1.04 J/m², against a bar of 0.45 and 0.54 for predicting no change"}}, "known_limit": "Against measurements of liquid metals on crystals with a gap, this method's works of separation did worse than predicting no change. They are those of ideal, clean faces, and can be many times the measured ones, above all on diamond, SiC and nitrides. Our DFT code often warns that a k-mesh, which is shifted off Γ, lacks the crystal's symmetry. For 107 bulk crystals with that warning, the HSE06 gaps were within 0.1 eV of VASP's. Its effect on the slabs is untested.", "warnings": ["Nothing tests how far the two crystals would react in time, or whether this interface could be grown. Other faces, endings or oxygen contents can give very different values."], "caution": "Some of these results are doubtful; see the notes after them.", "substrate": {"formula": "CdS", "space_group": "F-43m", "lattice_lengths_A": [5.862, 5.862, 5.862], "face": "(100)", "cells_in_the_ending": 2, "outer_planes_before_relaxing": "S, Cd₂ at 1.5 Å, S₂ at 2.9 Å", "on_the_relaxed_bare_face": "each element's outermost atom lies at a depth of 0.0 Å for S and 1.7 Å for Cd", "hse06_gap_eV": 2.11, "r2scan_rvv10_gap_without_spin_orbit_coupling_eV": 1.5, "spin_orbit_coupling_included": true, "bare_ionisation_energy_eV": 7.82, "bare_electron_affinity_eV": 5.71}, "film": {"formula": "NiB", "space_group": "Cmcm", "lattice_lengths_A": [2.908, 7.304, 2.959], "face": "(010)", "cells_in_the_ending": 1, "outer_planes_before_relaxing": "Ni, B at 0.6 Å, B at 1.6 Å, Ni at 2.1 Å", "on_the_relaxed_bare_face": "each element's outermost atom lies at a depth of 0.0 Å for Ni and 0.4 Å for B", "note": "The lattice lengths are the unstrained crystal's, and the bare levels the strained film's.", "bare_work_function_eV": 5.15}, "fit": "4 cells of NiB(010) on 2 of CdS(100), with [001] along [001], in 34.4 Å² and 80 atoms; the film is strained by +0.8% and −0.9% in the plane and +0.2% along its normal", "values": {"electron_barrier_eV": 0.53, "hole_barrier_eV": 1.58, "work_of_separation_J_per_m2": 1.5, "shortest_distance_across_A": 1.89, "interface_dipole_eV": -1.09}, "standard_errors": {}, "definitions": {"electron_barrier_eV": "The substrate's conduction edge less the Fermi level.", "hole_barrier_eV": "The Fermi level less the substrate's valence edge.", "work_of_separation_J_per_m2": "The energy to part the interface into two relaxed slabs, with the film still strained.", "shortest_distance_across_A": "The shortest distance between an atom of the substrate and one of the film.", "interface_dipole_eV": "How far joining raises the film's levels against the substrate's, from where a common vacuum level puts them."}, "search": ["the learned potential PET-MAD, with D3's dispersion, relaxed 32 placings of 2 pairs of endings, and has a work of separation of 1.58 J/m² for this one", "CdS(100) is made neutral by a partly filled outer plane, and ends, before relaxing and in 2 cells of its face, in S, Cd₂ at 1.5 Å, S₂ at 2.9 Å", "NiB ends, before relaxing and in one cell of its face, in Ni, B at 0.6 Å, B at 1.6 Å, Ni at 2.1 Å"], "other_endings": ["in the same DFT with CdS ending in Cd, S₂ at 1.5 Å, Cd₂ at 2.9 Å, which ranks 0.28 J/m² behind: electron barrier 0.51 eV, hole barrier 1.60 eV, dipole +0.53 eV and work of separation 0.92 J/m², with a bare ionisation energy of 6.21 eV for CdS and B–Cd nearest across (its joined cell's furthest atom, of Cd, moved 0.91 Å; less sure, for a rearranged bare slab)"], "bonding": "shortest distance across 1.89 Å (B–S, the film's atom first); contacts within 1.17 times their covalent radii and 0.7 Å of both atoms' shortest: B–S 2.9 per nm² at 1.89 Å, Ni–S 5.8 per nm² at 2.36–2.54 Å, B–Cd 2.9 per nm² at 2.61 Å, Ni–Cd 11.6 per nm² at 2.70–2.78 Å", "structure": {"cell_A": [[4.145, 4.145, 0.0], [-4.145, 4.145, 0.0], [0.0, 0.0, 48.0]], "symbols": "S Cd Cd S S Cd Cd S S Cd Cd S S Cd Cd S S Cd Cd S S Cd Cd S S Cd Cd S S Cd Cd S Ni B B Ni Ni B B Ni Ni B B Ni Ni B B Ni Ni B B Ni Ni B B Ni Ni B B Ni Ni B B Ni Ni B B Ni Ni B B Ni Ni B B Ni Ni B B Ni", "substrate_atoms": 32, "positions_from_the_learned_potential_A": [[1.97, 4.14, 7.16], [2.1, 2.54, 8.92], [2.1, 5.75, 8.91], [0.01, 2.07, 10.32], [0.02, 6.22, 10.32], [-4.13, 4.14, 11.8], [-0.02, 4.15, 11.79], [2.07, 4.15, 13.25], [-2.07, 4.15, 13.25], [-2.07, 6.22, 14.71], [-2.07, 2.07, 14.71], [-0.0, 2.07, 16.18], [-0.0, 6.22, 16.18], [-4.15, 4.15, 17.64], [0.0, 4.15, 17.64], [2.07, 4.15, 19.11], [-2.07, 4.15, 19.11], [2.07, 2.07, 20.58], [-2.07, 2.07, 20.58], [-0.0, 2.07, 22.04], [-0.0, 6.22, 22.04], [-4.15, 4.15, 23.51], [0.0, 4.15, 23.51], [2.07, 4.15, 24.97], [-2.07, 4.15, 24.97], [-2.07, 6.2, 26.44], [-2.06, 2.1, 26.4], [-0.04, 2.01, 27.89], [0.05, 6.16, 27.89], [3.78, 4.0, 29.41], [0.36, 4.01, 29.37], [-2.09, 5.24, 30.28], [1.03, 2.41, 40.84], [1.03, 4.48, 40.43], [-0.01, 3.45, 39.4], [-0.01, 5.52, 38.79], [-0.01, 3.45, 37.31], [-0.01, 5.52, 36.75], [-1.05, 4.48, 35.74], [1.03, 4.48, 35.19], [1.05, 2.42, 33.65], [1.03, 4.48, 33.14], [0.02, 3.45, 32.1], [0.12, 5.51, 31.62], [3.1, 4.48, 40.84], [-1.04, 2.41, 40.43], [2.07, 5.52, 39.4], [-2.08, 3.44, 38.79], [2.06, 5.52, 37.31], [-2.08, 3.44, 36.75], [1.03, 6.56, 35.75], [-1.03, 2.41, 35.19], [3.09, 4.47, 33.71], [-1.03, 2.42, 33.13], [2.07, 5.53, 32.12], [-2.06, 3.33, 31.62], [-1.04, 4.48, 40.84], [-1.04, 6.55, 40.43], [-2.08, 5.52, 39.4], [2.06, 3.44, 38.79], [-2.08, 5.52, 37.31], [2.07, 3.44, 36.75], [1.03, 2.41, 35.74], [-1.05, 6.55, 35.18], [-1.03, 4.48, 33.67], [-1.05, 6.57, 33.04], [-2.08, 5.49, 32.14], [2.05, 3.64, 31.53], [1.03, 6.55, 40.84], [-3.12, 4.48, 40.43], [-0.01, 7.59, 39.4], [-0.01, 1.37, 38.79], [-0.01, 7.59, 37.31], [-0.01, 1.37, 36.75], [3.1, 4.48, 35.75], [-3.11, 4.49, 35.18], [1.02, 6.56, 33.71], [-3.14, 4.47, 33.09], [-0.03, 7.61, 32.08], [-0.12, 1.41, 31.62]], "relaxed_positions_A": [[1.97, 4.14, 7.16], [2.1, 2.54, 8.92], [2.1, 5.75, 8.91], [0.01, 2.07, 10.32], [0.02, 6.22, 10.32], [-4.13, 4.14, 11.8], [-0.02, 4.15, 11.79], [2.07, 4.15, 13.25], [-2.07, 4.15, 13.25], [-2.07, 6.22, 14.71], [-2.07, 2.07, 14.71], [0.0, 2.07, 16.18], [0.0, 6.22, 16.18], [-4.15, 4.15, 17.64], [0.0, 4.15, 17.64], [2.07, 4.15, 19.11], [-2.07, 4.15, 19.11], [2.07, 2.07, 20.58], [-2.07, 2.07, 20.58], [0.0, 2.07, 22.04], [0.0, 6.22, 22.04], [-4.15, 4.15, 23.51], [0.0, 4.15, 23.51], [2.07, 4.15, 24.97], [-2.07, 4.15, 24.97], [-2.07, 6.2, 26.45], [-2.03, 2.1, 26.4], [-0.02, 1.97, 27.91], [0.07, 6.16, 27.86], [3.87, 3.93, 29.49], [0.4, 4.02, 29.36], [-2.03, 5.23, 30.25], [1.01, 2.41, 40.88], [1.01, 4.49, 40.47], [-0.03, 3.45, 39.44], [-0.03, 5.52, 38.83], [-0.03, 3.45, 37.34], [-0.02, 5.52, 36.78], [-1.07, 4.49, 35.78], [1.01, 4.48, 35.21], [1.03, 2.41, 33.7], [1.01, 4.48, 33.17], [0.0, 3.44, 32.15], [0.1, 5.47, 31.62], [3.08, 4.49, 40.88], [-1.06, 2.41, 40.47], [2.05, 5.52, 39.44], [-2.1, 3.45, 38.83], [2.04, 5.52, 37.34], [-2.1, 3.45, 36.78], [1.01, 6.56, 35.78], [-1.06, 2.41, 35.21], [3.08, 4.47, 33.72], [-1.05, 2.43, 33.17], [2.04, 5.54, 32.12], [-2.04, 3.32, 31.64], [-1.06, 4.49, 40.88], [-1.06, 6.56, 40.47], [-2.1, 5.52, 39.44], [2.04, 3.45, 38.83], [-2.1, 5.52, 37.34], [2.05, 3.45, 36.78], [1.02, 2.41, 35.77], [-1.07, 6.55, 35.19], [-1.05, 4.49, 33.71], [-1.06, 6.57, 33.03], [-2.09, 5.49, 32.12], [2.02, 3.65, 31.54], [1.01, 6.56, 40.88], [-3.13, 4.49, 40.47], [-0.03, 7.6, 39.44], [-0.03, 1.38, 38.83], [-0.03, 7.6, 37.34], [-0.02, 1.38, 36.78], [3.09, 4.48, 35.78], [-3.13, 4.49, 35.19], [0.99, 6.58, 33.72], [-3.16, 4.47, 33.07], [-0.05, 7.61, 32.05], [-0.15, 1.45, 31.63]], "largest_force_eV_per_A": 0.021}, "notes_on_the_results": {"warnings": ["CdS's bare levels, and so the dipole, are those of its partly filled plane, and may be far from a real surface's. So may the line-up, where the crystals hardly bond.", "The joined cell has rearranged, moving an atom of S in CdS by 1.2 Å, and another search could end elsewhere."]}, "run_times": ["structure search with the learned potential PET-MAD and D3 (80 atoms): 139 s on 16 vCPUs (AMD EPYC).", "r²SCAN+rVV10 potentials and edges of a bulk crystal in our DFT code (2 atoms): 13 s on 16 vCPUs (Intel Xeon).", "HSE06 band edges of a bulk crystal in our DFT code (2 atoms): 7 s on 16 vCPUs (Intel Xeon).", "r²SCAN+rVV10 relaxation of a slab in our DFT code, 5 runs (32 to 80 atoms): 41 to 294 s each on 16 vCPUs (AMD EPYC, Intel Xeon).", "r²SCAN+rVV10 single point of a slab in our DFT code, 5 runs (32 to 80 atoms): 29 to 203 s each on 16 vCPUs (AMD EPYC, Intel Xeon)."]}